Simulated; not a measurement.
{"reaction": "Si(CH3)3(N(CH3)2) + HOSiH2OSiH2OH → Si(CH3)3(OSiH2OSiH2OH) + HN(CH3)2", "site": "HOSiH2OSiH2OH stands for a pair of neighbouring silanols. The surface is silica.", "what": "Exchange. It breaks Si–N and H–O, and makes Si–O and H–N.", "about": "In area-selective deposition, unwanted growth often starts at a few sites or flaws of the surface that should stay bare. This is one first reaction at such a site, of a precursor, a fragment of one, an inhibitor, a co-reactant or a by-product. The second reactant is a small molecule that stands for one site of a surface, and its other groups only cap the bonds that would go on into the solid. It's free in the gas, so it lacks the solid's stiffness, crowding and neighbouring sites, and a cap that bends round and binds can set a value or a trend. Each molecule is taken as a monomer, though some dimerise, as many of Al's do. The entropies and rates are those of two free molecules, so they don't give a chance of sticking to a surface. The reaction was listed by rule, so the same pair may react faster in another way, and its molecules may never have been made. A complex may be held by a cap, and needn't be the lowest. Formulas show which atoms were joined at the start, and no multiple bonds.", "method": {"program": "PySCF 2.15.1, in Gaussian basis sets with density fitting. Elements beyond Kr have scalar-relativistic core potentials, and lighter ones no relativity.", "search": "The learned potential OrbMol-v2 searched each molecule's shapes, conformers and spins. It sought the path from random guesses with the bonds half made, and by drawing the free molecules together, and followed each saddle down on both sides. Isomers of one complex are taken to interconvert freely.", "structures": "The lowest few forms of each molecule and the lowest path's saddles were relaxed in ωB97X-D3(BJ), in def2-TZVP with def2-SVP on C and H. So were that path's intermediates, and the reactants' complex and the deepest one where the potential binds them by over 34 kJ/mol, in one whole spin. That functional also gave the harmonic vibrations (by finite differences), the dipoles, the Mayer bond orders and the Hirshfeld charges, whose free atoms are spherical, spin-restricted Hartree–Fock ones.", "energies": "Single points on those structures in def2-TZVPD, with no counterpoise correction. ωB97M-V is the main method, and each molecule has the spin that is lowest in it. Open shells are unrestricted, and so is a singlet saddle, pair's complex or molecule with a partly filled d shell, where ωB97X-D3(BJ) finds that lower. Those states were tested for stability only in that functional, from which the others start. The d⁰ molecules of Cr, Ru and Os were tested too, unless a doubt says otherwise, but are taken as open shells only where all four functionals prefer that by 8 kJ/mol or more, since exact exchange favours it. Other singlet molecules are restricted and untested. r²SCAN has no exact exchange, and usually puts barriers too low. Spin–orbit coupling is left out, but for the levels of free O, OH and halogen atoms, which are from separate first-order PBE0 runs in our DFT code.", "CCSD(T)": "On restricted Hartree–Fock orbitals with a frozen core, in def2-TZVPP, plus MP2's change on going to def2-QZVPP. It isn't extrapolated to a complete basis. Transition metals' outer s and p shells, and the d shells of Ga to Br and In to I, are correlated in these valence bases with no counterpoise correction, which overbinds their saddles and complexes (by up to 26 kJ/mol, or 39%, in a few tests in MP2).", "thermal_terms": "Ideal gases at 1 bar, of rigid rotors with unscaled harmonic vibrations, each in one conformer. The entropy of modes under about 100 cm⁻¹ is damped by Grimme's formula. All the methods share these terms.", "rates": "Transition-state theory from the free reactants over each saddle, with Eckart's tunnelling. That is in series with their meeting, as hard spheres 5 Å across, and with the products' parting, by detailed balance with such a meeting (or for a single product, with its falling apart at kT/h). They're forward rates, in the limit of high pressure, with any complex in a steady state. An error of 10 kJ/mol changes one eightfold at 300 °C. The shared entropies' error can be tenfold too, and isn't in the spread."}, "known_errors": ["Against measurements on small molecules, ωB97M-V missed three of our five marks. Its reaction enthalpies are off by 7 kJ/mol on average (8%) in 27 cases with no transition metal, which passed, and by 20 (24%) in 14 with one, which missed. Its 16 rates of abstraction are off threefold on average, which passed. Its 12 other rates are off twentyfold, and their changes between like cases by 106%, which missed. The worst are its only two of transition metals: Ti(NMe2)4 with NH3 is ten million times too slow, for no known reason, and Fe(CO)4 with H2, which changes spin, 20,000 times too fast. Its 20 activation energies are off by 7 kJ/mol (42%), which missed. In that order CCSD(T), which lacks that Ti case, is off by 6%, 16%, elevenfold, eightfold and 21%. Four more cases have no calculated rate. Nearly all the rates are of silanes and germanes, and none is of Mo, W, Ru, Rh or Ir, nor of an exchange between centres, a silylation, an addition to an oxo or a transfer of O.", "In 47 random cases with a rate, most of them small, a separate search from other random starts gave one over ten times higher in 1 (2%), by 300,000 times, and over ten times lower in 2.", "DFT refines only the potential's lowest saddle for a stage, unless that fails. ", "No site's model was checked against a measurement on a surface. So a small difference between two sites may be chance."], "molecules": {"Si(CH3)3(N(CH3)2)": {"spin": "singlet", "reacting_bonds": ["Si–N 1.74 Å, order 1.07"], "charges_e": ["Si +0.41"], "dipole_D": 0.31, "symmetry_number": 1}, "HOSiH2OSiH2OH": {"spin": "singlet", "reacting_bonds": ["H–O 0.97 Å, order 0.93"], "dipole_D": 2.44, "symmetry_number": 1}, "Si(CH3)3(OSiH2OSiH2OH)": {"spin": "singlet", "reacting_bonds": ["Si–O 1.66 Å, order 1.02"], "charges_e": ["Si +0.45"], "dipole_D": 2.82, "symmetry_number": 1}, "HN(CH3)2": {"spin": "singlet", "reacting_bonds": ["H–N 1.01 Å, order 0.98"], "dipole_D": 1.07, "symmetry_number": 1}}, "reaction_enthalpy_at_298_K_kJ_mol": {"ωB97M-V": -71.6, "PW6B95-D3(BJ)": -76.9, "PBE0-D3(BJ)": -71.1, "r²SCAN-D4": -74.1, "CCSD(T)": -70.2, "range": "6.7 kJ/mol, 9% of their mean size", "signs": "agree"}, "of_which_zero_point_kJ_mol": 4.5, "reaction_entropy_at_298_K_J_mol_K": -17.7, "ωB97M-V_reaction_free_energy_at_1_bar_kJ_mol": {"100 °C": -64.8, "200 °C": -62.5, "300 °C": -60.1, "400 °C": -57.5}, "paths": [{"whole_spin": "singlet", "tries": 224, "path": "The lowest found. A lower one may exist.", "stages": [{"saddle_between": "the reactants' complex and the products' complex, by descents on the potential, whose saddle is like this one", "imaginary_mode_cm-1": "100i", "enthalpy_over_the_free_reactants_at_298_K_kJ_mol": {"ωB97M-V": 20.0, "PW6B95-D3(BJ)": 21.6, "PBE0-D3(BJ)": 19.8, "r²SCAN-D4": 17.6, "range": "4.0 kJ/mol, 20% of their mean size", "signs": "agree"}, "of_which_zero_point_kJ_mol": 16.1, "entropy_at_298_K_J_mol_K": -224.3, "parting": ["Si–N 1.91 Å, order 0.74", "H–O 1.73 Å, order 0.10"], "forming": ["Si–O 2.30 Å, order 0.29", "H–N 1.03 Å, order 0.87"], "charge_on_the_first_reactants_atoms_e": 0.4, "structure_Å": "C 0.00 0.00 0.00; H 0.47 0.60 0.79; H 0.42 0.27 -0.98; H 0.19 -1.07 0.19; N -1.46 0.25 -0.01; C -2.17 -0.68 -0.90; H -2.05 -1.71 -0.54; H -3.24 -0.42 -0.92; H -1.77 -0.60 -1.92; Si -1.91 2.09 -0.25; C -3.77 2.33 -0.20; H -4.18 2.53 -1.19; H -4.27 1.45 0.24; H -4.00 3.18 0.46; C -0.73 3.35 0.46; H 0.08 2.88 1.03; H -0.29 3.98 -0.33; H -1.27 4.00 1.17; C -1.52 2.17 -2.11; H -2.15 1.53 -2.74; H -1.72 3.21 -2.43; H -0.46 1.97 -2.35; O -2.18 1.53 1.97; H -1.82 0.18 0.96; Si -2.85 2.34 3.18; H -3.94 1.57 3.84; H -3.40 3.66 2.75; O -1.72 2.67 4.35; Si -0.13 2.32 4.43; H 0.67 3.57 4.32; H 0.18 1.67 5.73; O 0.24 1.30 3.19; H -0.58 1.24 2.63"}], "lowest_complexes_found": [{"what": "the products' complex", "enthalpy_over_the_free_reactants_at_298_K_kJ_mol": {"ωB97M-V": -123.1, "PW6B95-D3(BJ)": -127.5, "PBE0-D3(BJ)": -126.3, "r²SCAN-D4": -129.3, "range": "6.2 kJ/mol, 5% of their mean size", "signs": "agree"}, "entropy_at_298_K_J_mol_K": -191.0, "parting": ["Si–N 4.03 Å, order 0.00", "H–O 2.35 Å, order 0.02"], "forming": ["Si–O 1.67 Å, order 1.00", "H–N 1.02 Å, order 0.95"], "charge_on_the_first_reactants_atoms_e": 0.25}, {"what": "the reactants' complex", "enthalpy_over_the_free_reactants_at_298_K_kJ_mol": {"ωB97M-V": -48.4, "PW6B95-D3(BJ)": -46.1, "PBE0-D3(BJ)": -52.8, "r²SCAN-D4": -53.0, "range": "6.9 kJ/mol, 14% of their mean size", "signs": "agree"}, "entropy_at_298_K_J_mol_K": -196.6, "parting": ["Si–N 1.77 Å, order 0.91", "H–O 1.00 Å, order 0.83"], "forming": ["Si–O 3.78 Å, order 0.00", "H–N 1.72 Å, order 0.12"], "charge_on_the_first_reactants_atoms_e": 0.16}]}], "rates": {"°C": [100, 200, 300, 400], "log10_rate_constant_cm3_per_molecule_and_s": {"ωB97M-V": [-21.0, -20.3, -19.8, -19.4], "PW6B95-D3(BJ)": [-21.2, -20.4, -19.9, -19.6], "PBE0-D3(BJ)": [-20.9, -20.2, -19.8, -19.4], "r²SCAN-D4": [-20.6, -20.0, -19.6, -19.3], "range": [0.6, 0.4, 0.3, 0.3]}, "ωB97M-V_log10_chance_per_collision": [-11.4, -10.8, -10.3, -10.0], "ωB97M-V_limited_at_300_°C_by": "a saddle", "ωB97M-V_tunnelling_factor_at_the_highest_saddle": [1.0, 1.0, 1.0, 1.0]}, "doubts": ["Some of these results are doubtful; see the notes after them."], "notes_on_the_results": {"doubts": ["The proton passes straight from the first OH. ", "On the potential the singlet saddle's descent towards the products stops in a strained form, about 77 kJ/mol over them. The way between the two wasn't sought, so the barrier may be higher."]}, "run_times": ["search over shapes, conformers and spins, with the learned potential OrbMol-v2, 4 runs (10 to 23 atoms): 25 to 169 s each on 4 vCPUs (AMD EPYC, Intel Xeon).", "ωB97X-D3(BJ) relaxations and vibrations, and single points in four functionals, in PySCF, 2 runs (11 to 22 atoms): 267 to 660 s each on 8 vCPUs (AMD EPYC).", "ωB97X-D3(BJ) relaxations and vibrations, and single points in four functionals, in PySCF (23 atoms): 1,354 s on 16 vCPUs (AMD EPYC).", "ωB97X-D3(BJ) relaxations and vibrations, and single points in four functionals, in PySCF (10 atoms): 95 s on 4 vCPUs (AMD EPYC).", "search for a reaction's path, with the learned potential OrbMol-v2, 2 runs (33 atoms): 1,651 to 2,157 s each on 16 vCPUs (AMD EPYC).", "ωB97X-D3(BJ) saddle search and vibrations, and single points in four functionals, in PySCF (33 atoms): 4,387 s on 16 vCPUs (AMD EPYC).", "ωB97X-D3(BJ) relaxation of a complex, its vibrations, and single points in four functionals, in PySCF, 2 runs (33 atoms): 3,920 to 4,991 s each on 16 vCPUs (AMD EPYC, Intel Xeon).", "CCSD(T) in a triple-zeta basis, and MP2 in that and a quadruple-zeta one, in PySCF, 2 runs (22 to 23 atoms): 2,165 to 4,394 s each on 32 vCPUs (AMD EPYC).", "CCSD(T) in a triple-zeta basis, and MP2 in that and a quadruple-zeta one, in PySCF (11 atoms): 599 s on 8 vCPUs (AMD EPYC).", "CCSD(T) in a triple-zeta basis, and MP2 in that and a quadruple-zeta one, in PySCF (10 atoms): 91 s on 4 vCPUs (AMD EPYC)."]}